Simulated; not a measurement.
{"series": "Selective deposition: each precursor on a layer of triazole [1,2,4-triazole] on bare TiN(100)", "what_changes": "the precursor", "about": "These values are gathered from the members' own records, and the series may have further members that aren't given here. A pair of members is compared in the methods that have both. The methods disagree on it if two put it in opposite orders, each by more than any stated margin, and it's otherwise too close to tell if one is within that margin. Signs are counted likewise. A percentage is null where the mean size is within the margin. Agreement between methods doesn't show that they're right.", "quantities": [{"quantity": "the whole precursor's adsorption energy on the full layer, in eV", "methods_and_checks": ["Plane-wave PAW DFT on slabs in the DFT code. Learned potentials proposed the structures, r²SCAN+rVV10 converged them, and any other method is a single point on those. Energies have no zero-point terms. Each member has the fastest of its searched reactions, by transition-state theory at 250 °C and 10 Pa, so the sort can change along the series. A product can fall back until its by-product leaves, or until a further step uses it up, which is assumed to take a second. An H atom that splits off an arriving molecule on a metal is assumed not to return. The layer is one packing in a small periodic cell, on an ideal slab, and a missing molecule repeats in every cell. A real layer has a range of gaps, and boundaries and dirt, and can spread aside to make room. A co-reactant can also change it, as by hydrolysing a silane's remaining ligands. So these numbers don't say whether a real film grows. No barrier in a layer has been checked against a measurement. Forty cases on layers were searched again, from another seed and with twice the effort. In r²SCAN+rVV10, 76 bound states moved by 0.06 eV on average (5% of the binding), and three were lower by 0.2 to 0.9 eV. 126 reactions' tops moved by 0.15 eV (13% of their mean distance from the gas's level): 12 were lower by 0.2 to 1.3 eV, and 14 higher by 0.2 to 1.0. So the fastest rate at 250 °C moved over a hundredfold on 17 of 75 faces. Both searches share their potentials and their rules for sites, and can miss the same path. These are calculated steps on ideal slabs, and no forecast of whether or where a film grows, even where the methods agree. A rule that we built on such steps called 22 of 50 published cases of selective deposition rightly (44%), where always saying “no selectivity” gets 25."], "members": [{"member": "Mo(CO)₆ [hexacarbonylmolybdenum]", "r²SCAN+rVV10": -0.67, "rev-vdW-DF2": -0.54, "optB88-vdW": -0.74}, {"member": "MoCl₅ [molybdenum pentachloride]", "r²SCAN+rVV10": -1.31, "rev-vdW-DF2": -1.23, "optB88-vdW": -1.44}, {"member": "MoO₂Cl₂ [dichlorodioxomolybdenum]", "r²SCAN+rVV10": -0.99, "rev-vdW-DF2": -0.84, "optB88-vdW": -1.0}, {"member": "Ru(tmm)(CO)₃ [tricarbonyl(trimethylenemethane)ruthenium]", "r²SCAN+rVV10": -0.65, "rev-vdW-DF2": -0.54, "optB88-vdW": -0.74}]}, {"quantity": "the energy of the fastest reaction's top on the full layer, from the reactants, in eV"}, {"quantity": "the whole precursor's adsorption energy on the layer with one molecule missing, in eV", "methods_and_checks": ["Plane-wave PAW DFT on slabs in the DFT code. Learned potentials proposed the structures, r²SCAN+rVV10 converged them, and any other method is a single point on those. Energies have no zero-point terms. Each member has the fastest of its searched reactions, by transition-state theory at 250 °C and 10 Pa, so the sort can change along the series. A product can fall back until its by-product leaves, or until a further step uses it up, which is assumed to take a second. An H atom that splits off an arriving molecule on a metal is assumed not to return. The layer is one packing in a small periodic cell, on an ideal slab, and a missing molecule repeats in every cell. A real layer has a range of gaps, and boundaries and dirt, and can spread aside to make room. A co-reactant can also change it, as by hydrolysing a silane's remaining ligands. So these numbers don't say whether a real film grows. No barrier in a layer has been checked against a measurement. Forty cases on layers were searched again, from another seed and with twice the effort. In r²SCAN+rVV10, 76 bound states moved by 0.06 eV on average (5% of the binding), and three were lower by 0.2 to 0.9 eV. 126 reactions' tops moved by 0.15 eV (13% of their mean distance from the gas's level): 12 were lower by 0.2 to 1.3 eV, and 14 higher by 0.2 to 1.0. So the fastest rate at 250 °C moved over a hundredfold on 17 of 75 faces. Both searches share their potentials and their rules for sites, and can miss the same path. These are calculated steps on ideal slabs, and no forecast of whether or where a film grows, even where the methods agree. A rule that we built on such steps called 22 of 50 published cases of selective deposition rightly (44%), where always saying “no selectivity” gets 25."], "members": [{"member": "Mo(CO)₆ [hexacarbonylmolybdenum]", "r²SCAN+rVV10": -0.95, "rev-vdW-DF2": -0.66, "optB88-vdW": -0.98}, {"member": "MoCl₅ [molybdenum pentachloride]", "r²SCAN+rVV10": -1.52, "rev-vdW-DF2": -1.34, "optB88-vdW": -1.55}, {"member": "MoO₂Cl₂ [dichlorodioxomolybdenum]", "r²SCAN+rVV10": -2.0, "rev-vdW-DF2": -1.33, "optB88-vdW": -1.63}, {"member": "Ru(tmm)(CO)₃ [tricarbonyl(trimethylenemethane)ruthenium]", "r²SCAN+rVV10": -0.97, "rev-vdW-DF2": -0.72, "optB88-vdW": -1.02}]}, {"quantity": "the energy of the fastest reaction's top on the layer with one molecule missing, from the reactants, in eV"}]}